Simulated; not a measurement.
{"material": "P6₃/mmc Ru(0001) on Fm-3m Mg₂Ge(111)", "family": "metals on semiconductors and insulators", "design": {"substrate": "Mg2Ge", "film": "Ru", "fit": 1}, "method": "One abrupt interface between two stoichiometric slabs in vacuum, at 0 K, with the film strained to the substrate. Indices are on the axes of each space group's standard setting. Each crystal was relaxed beforehand in r²SCAN+rVV10 in VASP. The learned potential PET-MAD ranked its faces and endings, and with D3 chose the arrangement, and but for magnetic metals and some other magnets set the film's thinning and inner displacements and each slab's far face, which DFT holds as they are. r²SCAN+rVV10 in our DFT code (PAW, 480 eV, dipole correction) relaxed up to 6 Å on each side of the interface, and the same atoms of each slab alone, for up to three pairs of endings. The values are those of the pair with the highest work of separation less the cost of its two cuts, which is the potential's less what the bare slabs gain in DFT. Band edges are those of the unstrained bulk crystals in HSE06, plus any spin–orbit shift from r²SCAN in VASP, lined up by the atoms' potentials in each slab's middle, and followed to the interface along any field there.", "check_against_measurements": {"summary": "The barriers were compared with published measurements on 249 pairs, whatever face was measured and with a pair's two barriers related by its measured gap, and were 0.45 eV off for electrons and 0.53 for holes (root mean square), with the largest misses on wide gaps. Their differences between two substrates under one metal beat predicting none, though for electrons only narrowly without the gaps of over 5 eV, but those between two metals on one substrate didn't: they were 0.44 eV off against 0.38, though 70% of those measured at 0.2 eV or more had the right sign. The works were compared with those of 62 pairs, mostly from liquid drops on ceramics or glass and then raised by 28% (the median by which the solid metals' calculated surface energies exceed their liquids' measured surface tensions), and were 0.76 J/m² too high on average, most of all on nitrides, SiC and diamond, and their differences were worse than predicting none (1.04 against 0.54 J/m²). The dipole is unchecked. Where two metals' barriers were calculated to differ by 0.65 eV or more, the measured difference was typically a third of that, so a ranking of metals is the calculation's, and may not hold in real contacts. The 25 electron barriers that were calculated at 0.6 eV or less, with 1.5 eV or more for holes, were 0.5 eV too low on average. About a fifth of the library was added after this comparison: most of its magnets, ordered alloys and semimetals, every crystal of over 24 atoms, and those with Pr, Nd or a noble gas. Eleven electron barriers with those metals, seven of them Cr's, were then 0.77 eV off, or 0.43 without Cr on BN, which was 2.2 eV too low. Three more were stopped unfinished.", "properties": {"electron barrier": {"bar": "missed, with an error in a change of substrate of 0.63 eV, against a bar of 0.40 and 1.31 for predicting no change", "least_change_taken_as_resolved": "0.65 eV"}, "hole barrier": {"bar": "missed, with an error in a change of substrate of 0.80 eV, against a bar of 0.40 and 1.71 for predicting no change", "least_change_taken_as_resolved": "0.8 eV"}}, "failed": {"a barrier's change between two metals on one substrate": "an error of 0.44 eV, against a bar of 0.40 and 0.38 for predicting no change", "work of separation": "an error in a change of 1.04 J/m², against a bar of 0.45 and 0.54 for predicting no change"}}, "known_limit": "Against measurements of liquid metals on crystals with a gap, this method's works of separation did worse than predicting no change. They are those of ideal, clean faces, and can be many times the measured ones, above all on diamond, SiC and nitrides. Our DFT code often warns that a k-mesh, which is shifted off Γ, lacks the crystal's symmetry. For 107 bulk crystals with that warning, the HSE06 gaps were within 0.1 eV of VASP's. Its effect on the slabs is untested.", "warnings": ["Nothing tests how far the two crystals would react in time, or whether this interface could be grown. Other faces, endings or oxygen contents can give very different values."], "caution": "Some of these results are doubtful; see the notes after them.", "substrate": {"formula": "Mg2Ge", "space_group": "Fm-3m", "lattice_lengths_A": [6.343, 6.343, 6.343], "face": "(111)", "cells_in_the_ending": 1, "outer_planes_before_relaxing": "Mg, Ge at 0.9 Å, Mg at 1.8 Å", "on_the_relaxed_bare_face": "each element's outermost atom lies at a depth of 0.0 Å for Mg and 0.7 Å for Ge", "hse06_gap_eV": 0.42, "r2scan_rvv10_gap_without_spin_orbit_coupling_eV": 0.39, "spin_orbit_coupling_included": true, "bare_ionisation_energy_eV": 3.28, "bare_electron_affinity_eV": 2.86}, "film": {"formula": "Ru", "space_group": "P6_3/mmc", "lattice_lengths_A": [2.699, 2.699, 4.267], "face": "(0001)", "cells_in_the_ending": 1, "outer_planes_before_relaxing": "Ru, Ru at 2.1 Å", "note": "The lattice lengths are the unstrained crystal's, and the bare levels the strained film's.", "bare_work_function_eV": 5.27}, "fit": "3 cells of Ru(0001) on 1 of Mg₂Ge(111), with [01-10] along [10-1], in 17.4 Å² and 39 atoms; the film is strained by −4.1% and −4.1% in the plane and +2.0% along its normal", "values": {"electron_barrier_eV": -0.08, "hole_barrier_eV": 0.5, "work_of_separation_J_per_m2": 2.16, "shortest_distance_across_A": 2.68, "interface_dipole_eV": 2.49}, "standard_errors": {"electron_barrier_eV": 0.2, "hole_barrier_eV": 0.2, "interface_dipole_eV": 0.2}, "definitions": {"electron_barrier_eV": "The substrate's conduction edge less the Fermi level.", "hole_barrier_eV": "The Fermi level less the substrate's valence edge.", "work_of_separation_J_per_m2": "The energy to part the interface into two relaxed slabs, with the film still strained.", "shortest_distance_across_A": "The shortest distance between an atom of the substrate and one of the film.", "interface_dipole_eV": "How far joining raises the film's levels against the substrate's, from where a common vacuum level puts them.", "standard_errors": "Rough allowances for tied endings, a field in a slab, charge in r²SCAN's bands or a semimetal's gap on the k-mesh. They aren't statistical, and leave out the method's own error."}, "search": ["the learned potential PET-MAD, with D3's dispersion, relaxed 32 placings, and has a work of separation of 2.16 J/m² for this one", "Mg₂Ge ends, before relaxing and in one cell of its face, in Mg, Ge at 0.9 Å, Mg at 1.8 Å", "Ru ends, before relaxing and in one cell of its face, in Ru, Ru at 2.1 Å"], "other_endings": [], "bonding": "shortest distance across 2.68 Å (Ru–Mg, the film's atom first); contacts within 1.17 times their covalent radii and 0.7 Å of both atoms' shortest: Ru–Mg 17.2 per nm² at 2.68–2.69 Å, Ru–Ge 17.2 per nm² at 2.71 Å", "structure": {"cell_A": [[4.485, 0.0, 0.0], [-2.242, 3.884, 0.0], [0.0, 0.0, 50.4]], "symbols": "Mg Ge Mg Mg Ge Mg Mg Ge Mg Mg Ge Mg Mg Ge Mg Mg Ge Mg Mg Ge Mg Ru Ru Ru Ru Ru Ru Ru Ru Ru Ru Ru Ru Ru Ru Ru Ru Ru Ru", "substrate_atoms": 21, "positions_from_the_learned_potential_A": [[-0.0, 2.59, 7.28], [2.24, 3.88, 7.99], [2.24, 1.3, 8.98], [-2.24, 3.88, 10.78], [2.24, 1.29, 11.72], [-0.0, 2.59, 12.62], [2.24, 1.29, 14.45], [0.0, 2.59, 15.37], [0.0, 0.0, 16.28], [0.0, 2.59, 18.12], [0.0, 0.0, 19.03], [2.24, 1.29, 19.95], [0.0, 0.0, 21.78], [2.24, 1.29, 22.69], [0.0, 2.59, 23.61], [2.24, 1.29, 25.44], [-0.0, 2.59, 26.35], [4.48, 0.0, 27.29], [-0.0, 2.59, 29.03], [2.24, 3.88, 30.15], [2.24, 1.29, 30.17], [0.0, 2.58, 43.12], [-0.74, 3.88, 41.0], [0.0, 2.58, 38.83], [-0.74, 3.88, 36.67], [0.0, 2.58, 34.5], [-0.76, 3.86, 32.36], [-2.24, 3.88, 43.12], [-0.74, 1.29, 41.0], [-2.24, 3.88, 38.83], [3.74, 1.29, 36.67], [-2.24, 3.88, 34.49], [-0.72, 1.29, 32.36], [2.25, 1.29, 43.12], [1.5, 2.58, 41.0], [2.25, 1.29, 38.83], [1.5, 2.58, 36.67], [2.25, 1.29, 34.46], [1.48, 2.61, 32.36]], "relaxed_positions_A": [[-0.0, 2.59, 7.28], [2.24, 3.88, 7.99], [2.24, 1.3, 8.98], [-2.24, 3.88, 10.78], [2.24, 1.29, 11.72], [0.0, 2.59, 12.62], [2.24, 1.29, 14.45], [0.0, 2.59, 15.37], [0.0, 0.0, 16.28], [0.0, 2.59, 18.12], [0.0, 0.0, 19.03], [2.24, 1.29, 19.95], [0.0, 0.0, 21.78], [2.24, 1.29, 22.69], [0.0, 2.59, 23.61], [2.24, 1.29, 25.44], [-0.0, 2.59, 26.35], [4.48, -0.0, 27.3], [0.0, 2.58, 29.04], [2.24, 3.88, 30.17], [2.24, 1.29, 30.22], [0.01, 2.59, 43.22], [-0.74, 3.89, 41.1], [0.0, 2.59, 38.93], [-0.74, 3.89, 36.72], [-0.0, 2.59, 34.58], [-0.76, 3.86, 32.44], [-2.24, 3.89, 43.22], [-0.74, 1.3, 41.1], [-2.24, 3.88, 38.93], [3.74, 1.3, 36.72], [-2.24, 3.88, 34.56], [-0.73, 1.29, 32.43], [2.25, 1.3, 43.22], [1.5, 2.59, 41.1], [2.25, 1.3, 38.93], [1.5, 2.59, 36.72], [2.25, 1.29, 34.54], [1.48, 2.6, 32.44]], "largest_force_eV_per_A": 0.017}, "notes_on_the_results": {"warnings": ["The Fermi level has reached r²SCAN's own conduction band, whose carriers hold it back, so the barriers are less sure. The edges are read just behind the relaxed atoms.", "A negative barrier's size isn't reliable, since the edges were corrected after the charge had settled, and the k-mesh misses the band's extremum. It means that there is little or no barrier, and that the other is about the gap."]}, "run_times": ["structure search with the learned potential PET-MAD and D3 (39 atoms): 65 s on 16 vCPUs (Intel Xeon).", "r²SCAN+rVV10 potentials and edges of a bulk crystal in our DFT code (3 atoms): 4 s on 16 vCPUs (AMD EPYC).", "HSE06 band edges of a bulk crystal in our DFT code (3 atoms): 9 s on 16 vCPUs (AMD EPYC).", "r²SCAN+rVV10 relaxation of a slab in our DFT code, 3 runs (18 to 39 atoms): 25 to 102 s each on 16 vCPUs (Intel Xeon).", "r²SCAN+rVV10 single point of a slab in our DFT code, 3 runs (18 to 39 atoms): 27 to 141 s each on 16 vCPUs (Intel Xeon)."]}